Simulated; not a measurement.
{"series": "Thermal ALD from MoO2Cl2 and O2 and then H2", "what_changes": "the film or its face", "about": "These values are gathered from the members' own records, and the series may have further members that aren't given here. A pair of members is compared in the methods that have both. The methods disagree on it if two put it in opposite orders, each by more than any stated margin, and it's otherwise too close to tell if one is within that margin. Signs are counted likewise. A percentage is null where the mean size is within the margin. Agreement between methods doesn't show that they're right.", "quantities": [{"quantity": "the lowest temperature at which the film grows, limited or not, in K", "methods_and_checks": ["Our own mean-field simulations of thermal ALD on one face of the film, every 25 °C from 50 to 650 °C, with rate constants from plane-wave DFT: rev-vdW-DF2's structures and vibrations, and each functional's single points. Doses are 10 Pa of the precursor for 2 s and 100 Pa of each co-reactant for 10 s. optB88-vdW is close kin to rev-vdW-DF2, and RPBE has no dispersion, which can give a molecule a false barrier to landing. The model has only the film's own surface and buries free carbon only where a quantity says so, so it can miss the decomposition that ends a real window. It assumes that by-products never return, so that an uphill cycle can run, that a dose of Si or B limits itself, and that just one layer of a compound film can react in a cycle, and mixes freely. It also assumes that H and a co-reactant's own species don't crowd the precursor's, though in DFT's layers they do. Many windows rest on that, so a note gives rev-vdW-DF2's value with shared crowding where it differs. Each cycle has its own list of steps, whose choice can change a carbon-bearing precursor's growth hundreds of times, and decide whether there is any. A full layer can jam, since a step's products need their whole size in it, which can give a false lack of growth. Growth can be very sensitive to those sizes: making one residue 7% smaller cut one cycle's a hundredfold, and giving fragments that differ only in H their own sizes, in place of one, moved some onsets by over 200 K, in several functionals alike. Growth counts as the film's where it's near its composition, the precursor doesn't go on depositing with its residues, and no one foreign solid stays favoured, with over one atom a nm² of its foreign elements on the face, through all the doses (in unlimited growth, the precursor's) of the last cycle, or of most of the last ones where they swing. One usually is after some dose, so a real film may be impure. Growth doesn't count as self-limited where a longer dose of the precursor, or of a co-reactant with Al or Zn, was found to raise the deposit steeply, to several layers. All four functionals put every checked deposition from a halide, a carbonyl or RuO4 too far uphill, by about half of its enthalpy's mean size, so a lack of growth, or etching, may be false even where they agree. This model missed our pass mark against published processes (70% of each outcome right, and temperatures within 50 K, better than guessing their median and 75% in order). So did an earlier version, whose cases guided its changes. It ran at its own doses, on flat faces, and is fitted to no case, but wasn't built blind to any. Growth counted, self-limited or not, at any temperature that the paper tried, unless one foreign solid stayed favoured. The figures are rev-vdW-DF2's. Its new cases are too few for a pass. Of 6 processes that grew the metal, it grew it in 3, but all of those are just old cases with one more dose. In 6 that grew an oxide or a nitride, it grew no metal, but nothing else either. For 7 precursors, its temperatures of decomposition were a mean 219 K from the published ones (42% of the absolute temperature; +162 K with its sign), or 120 K (23%; +40 K) if their carbon can become graphite, against 85 K for guessing their median. Many of the published ones are only upper bounds, and one is disputed. On the old cases, which are no test of the changes, it grew the metal in 19 of the 24 that did (RPBE in 4, and rev-vdW-DF2 in 2 if every adsorbate crowds every other), and wrongly in 3 of the 11 that didn't. It was off by 78 K (16%; +58 K) in 18 lowest reported temperatures of growth, against 47 K for guessing, and by 267 K (50%; +255 K) in 8 of decomposition, or 126 K (24%; +37 K) with graphite, against 86 K. Temperatures outside 50 to 650 °C count as those ends, and without graphite 9 of the 15 precursors didn't decompose below 650 °C. Most of the processes that grew the metal burn the ligands of Ru, Rh or Ir, and none confirms the model's growth from a chloride, or of a silicide or an aluminide. The model also missed our pass mark on published processes for Co, Cu, Ni, Pt, W and four nitrides, with no silicide or aluminide among them. They were listed beforehand, but the model was then changed after runs on closely related cycles, and a few weren't calculated. In rev-vdW-DF2 it grew the metal in 13 of 15 that did (7 if every adsorbate crowds every other, and 4 in RPBE), though two of those were only a Cu precursor's own decomposition. The count stayed at 13 until more of nitrogen's steps were added, which made it 14, but that came after these results had been seen, so the gain is no test. It grew the metal in just 2 of 12 more that had been set aside as poorer tests. It grew a conducting nitride in 2 of 10 that did, and only from 450 °C. Of 28 that gave an oxide, another nitride or nothing, it wrongly grew the conductor in 11 (4 with that crowding), and nothing in 14. With O₂ or O₃ as the only co-reactant, all 12 processes of Co, Cu, Ni and W really gave oxides, but it gave the metal in 7. It was off by a mean 122 K (23% of the absolute temperature; +89 K with its sign) in 11 lowest reported temperatures of growth, most of all on the nitrides, against 79 K for guessing their median. In 11 temperatures of decomposition, many only bounds and none on Cu or Ni, it was off by 264 K (51%; +264 K), or 135 K (26%; +84 K) with graphite, against 66 K. Those figures count as 650 °C the 2 that didn't grow below that, and the 7 that didn't decompose (1 with graphite)."], "members": [{"member": "Mo(110)", "note": "None up to 923 K in rev-vdW-DF2, r²SCAN+rVV10, optB88-vdW and RPBE. Near or below the simulated amounts of O*, DFT's layers rebuild the face or react, so their saturation is unsure, and a real face may go on reacting."}, {"member": "Mo(111)", "note": "None up to 923 K in r²SCAN+rVV10 and RPBE. With shared crowding, none. At 550 °C rev-vdW-DF2 favours solid MoO2 after MoO2Cl2, by 0.20 eV an atom; and MoO2 after O2, by 1.39 eV an atom. The model keeps such atoms on top, for another dose to remove, so a real film may be less pure, or that solid. MoO2 or MoO2Cl or MoO3 leaves as fast as its vapour pressure in the model allows at 625 to 650 °C in rev-vdW-DF2; 500 °C in r²SCAN+rVV10; 325 to 350 and 625 to 650 °C in RPBE. That rate is an upper bound, and the pressure can be several powers of ten off, so any etching, onset or end of growth there is unsure. At 375 °C in rev-vdW-DF2; 400 °C in r²SCAN+rVV10; 300 °C in RPBE the cycles don't settle, but swing, and their mean is given. Such swings need the model's uniform layer, and may not be real. Up to 400 °C the film is etched as MoO3 in only some functionals (325 to 400 °C in RPBE), so that may be their error. At 325 °C that gas's vapour pressure is about 1e-17 Pa in rev-vdW-DF2, 1e-21 Pa in r²SCAN+rVV10, 1e-19 Pa in optB88-vdW and 1e-6 Pa in RPBE. In rev-vdW-DF2 at 250 to 650 °C the cycles leave over 1.5 units of adsorbed oxide on each nm². Its crowding is from DFT's layers, which from 5 or 6 units a nm² are two storeys of linked oxide, so a real face may go on oxidising. Those curves are unsure among O*, and any oxyhalides keep their footprints. Near or below the simulated amounts of O*, DFT's layers rebuild the face or react, so their saturation is unsure, and a real face may go on reacting.", "rev-vdW-DF2": 823.0, "optB88-vdW": 773.0}, {"member": "Mo(321)", "note": "None up to 923 K in optB88-vdW and RPBE. With shared crowding, none. The cycles already deposit from 823 K in rev-vdW-DF2 (solid MoO2) and 798 K in r²SCAN+rVV10 (solid MoO2), and only the favouring of that solid keeps this from counting. How much of it would form wasn't calculated. In the model all sites are alike, and each fragment and top has the best place that was found, so on this face every site can act as the step's edge, and the terraces have no paths of their own. MoO3 leaves as fast as its vapour pressure in the model allows at 350 °C in RPBE. That rate is an upper bound, and the pressure can be several powers of ten off, so any etching, onset or end of growth there is unsure. Up to 400 °C the film is etched as MoO3 in only some functionals (350 °C in RPBE), so that may be their error. At 350 °C that gas's vapour pressure is about 1e-16 Pa in rev-vdW-DF2, 1e-20 Pa in r²SCAN+rVV10, 1e-17 Pa in optB88-vdW and 1e-5 Pa in RPBE. Near or below the simulated amounts of O*, DFT's layers rebuild the face or react, so their saturation is unsure, and a real face may go on reacting.", "rev-vdW-DF2": 873.0, "r²SCAN+rVV10": 923.0}]}, {"quantity": "the width of the film's window of self-limited growth up to 400 °C, in K (25 for each temperature in it)", "methods_and_checks": ["Our own mean-field simulations of thermal ALD on one face of the film, every 25 °C from 50 to 650 °C, with rate constants from plane-wave DFT: rev-vdW-DF2's structures and vibrations, and each functional's single points. Doses are 10 Pa of the precursor for 2 s and 100 Pa of each co-reactant for 10 s. optB88-vdW is close kin to rev-vdW-DF2, and RPBE has no dispersion, which can give a molecule a false barrier to landing. The model has only the film's own surface and buries free carbon only where a quantity says so, so it can miss the decomposition that ends a real window. It assumes that by-products never return, so that an uphill cycle can run, that a dose of Si or B limits itself, and that just one layer of a compound film can react in a cycle, and mixes freely. It also assumes that H and a co-reactant's own species don't crowd the precursor's, though in DFT's layers they do. Many windows rest on that, so a note gives rev-vdW-DF2's value with shared crowding where it differs. Each cycle has its own list of steps, whose choice can change a carbon-bearing precursor's growth hundreds of times, and decide whether there is any. A full layer can jam, since a step's products need their whole size in it, which can give a false lack of growth. Growth can be very sensitive to those sizes: making one residue 7% smaller cut one cycle's a hundredfold, and giving fragments that differ only in H their own sizes, in place of one, moved some onsets by over 200 K, in several functionals alike. Growth counts as the film's where it's near its composition, the precursor doesn't go on depositing with its residues, and no one foreign solid stays favoured, with over one atom a nm² of its foreign elements on the face, through all the doses (in unlimited growth, the precursor's) of the last cycle, or of most of the last ones where they swing. One usually is after some dose, so a real film may be impure. Growth doesn't count as self-limited where a longer dose of the precursor, or of a co-reactant with Al or Zn, was found to raise the deposit steeply, to several layers. All four functionals put every checked deposition from a halide, a carbonyl or RuO4 too far uphill, by about half of its enthalpy's mean size, so a lack of growth, or etching, may be false even where they agree. This model missed our pass mark against published processes (70% of each outcome right, and temperatures within 50 K, better than guessing their median and 75% in order). So did an earlier version, whose cases guided its changes. It ran at its own doses, on flat faces, and is fitted to no case, but wasn't built blind to any. Growth counted, self-limited or not, at any temperature that the paper tried, unless one foreign solid stayed favoured. The figures are rev-vdW-DF2's. Its new cases are too few for a pass. Of 6 processes that grew the metal, it grew it in 3, but all of those are just old cases with one more dose. In 6 that grew an oxide or a nitride, it grew no metal, but nothing else either. For 7 precursors, its temperatures of decomposition were a mean 219 K from the published ones (42% of the absolute temperature; +162 K with its sign), or 120 K (23%; +40 K) if their carbon can become graphite, against 85 K for guessing their median. Many of the published ones are only upper bounds, and one is disputed. On the old cases, which are no test of the changes, it grew the metal in 19 of the 24 that did (RPBE in 4, and rev-vdW-DF2 in 2 if every adsorbate crowds every other), and wrongly in 3 of the 11 that didn't. It was off by 78 K (16%; +58 K) in 18 lowest reported temperatures of growth, against 47 K for guessing, and by 267 K (50%; +255 K) in 8 of decomposition, or 126 K (24%; +37 K) with graphite, against 86 K. Temperatures outside 50 to 650 °C count as those ends, and without graphite 9 of the 15 precursors didn't decompose below 650 °C. Most of the processes that grew the metal burn the ligands of Ru, Rh or Ir, and none confirms the model's growth from a chloride, or of a silicide or an aluminide. The model also missed our pass mark on published processes for Co, Cu, Ni, Pt, W and four nitrides, with no silicide or aluminide among them. They were listed beforehand, but the model was then changed after runs on closely related cycles, and a few weren't calculated. In rev-vdW-DF2 it grew the metal in 13 of 15 that did (7 if every adsorbate crowds every other, and 4 in RPBE), though two of those were only a Cu precursor's own decomposition. The count stayed at 13 until more of nitrogen's steps were added, which made it 14, but that came after these results had been seen, so the gain is no test. It grew the metal in just 2 of 12 more that had been set aside as poorer tests. It grew a conducting nitride in 2 of 10 that did, and only from 450 °C. Of 28 that gave an oxide, another nitride or nothing, it wrongly grew the conductor in 11 (4 with that crowding), and nothing in 14. With O₂ or O₃ as the only co-reactant, all 12 processes of Co, Cu, Ni and W really gave oxides, but it gave the metal in 7. It was off by a mean 122 K (23% of the absolute temperature; +89 K with its sign) in 11 lowest reported temperatures of growth, most of all on the nitrides, against 79 K for guessing their median. In 11 temperatures of decomposition, many only bounds and none on Cu or Ni, it was off by 264 K (51%; +264 K), or 135 K (26%; +84 K) with graphite, against 66 K. Those figures count as 650 °C the 2 that didn't grow below that, and the 7 that didn't decompose (1 with graphite)."], "members": [{"member": "Mo(110)", "note": "Near or below the simulated amounts of O*, DFT's layers rebuild the face or react, so their saturation is unsure, and a real face may go on reacting.", "rev-vdW-DF2": 0.0, "r²SCAN+rVV10": 0.0, "optB88-vdW": 0.0, "RPBE": 0.0}, {"member": "Mo(111)", "note": "MoO2 or MoO2Cl or MoO3 leaves as fast as its vapour pressure in the model allows at 625 to 650 °C in rev-vdW-DF2; 500 °C in r²SCAN+rVV10; 325 to 350 and 625 to 650 °C in RPBE. That rate is an upper bound, and the pressure can be several powers of ten off, so any etching, onset or end of growth there is unsure. At 375 °C in rev-vdW-DF2; 400 °C in r²SCAN+rVV10; 300 °C in RPBE the cycles don't settle, but swing, and their mean is given. Such swings need the model's uniform layer, and may not be real. Up to 400 °C the film is etched as MoO3 in only some functionals (325 to 400 °C in RPBE), so that may be their error. At 325 °C that gas's vapour pressure is about 1e-17 Pa in rev-vdW-DF2, 1e-21 Pa in r²SCAN+rVV10, 1e-19 Pa in optB88-vdW and 1e-6 Pa in RPBE. In rev-vdW-DF2 at 250 to 650 °C the cycles leave over 1.5 units of adsorbed oxide on each nm². Its crowding is from DFT's layers, which from 5 or 6 units a nm² are two storeys of linked oxide, so a real face may go on oxidising. Those curves are unsure among O*, and any oxyhalides keep their footprints. Near or below the simulated amounts of O*, DFT's layers rebuild the face or react, so their saturation is unsure, and a real face may go on reacting.", "rev-vdW-DF2": 0.0, "r²SCAN+rVV10": 0.0, "optB88-vdW": 0.0, "RPBE": 0.0}, {"member": "Mo(321)", "note": "In the model all sites are alike, and each fragment and top has the best place that was found, so on this face every site can act as the step's edge, and the terraces have no paths of their own. MoO3 leaves as fast as its vapour pressure in the model allows at 350 °C in RPBE. That rate is an upper bound, and the pressure can be several powers of ten off, so any etching, onset or end of growth there is unsure. Up to 400 °C the film is etched as MoO3 in only some functionals (350 °C in RPBE), so that may be their error. At 350 °C that gas's vapour pressure is about 1e-16 Pa in rev-vdW-DF2, 1e-20 Pa in r²SCAN+rVV10, 1e-17 Pa in optB88-vdW and 1e-5 Pa in RPBE. Near or below the simulated amounts of O*, DFT's layers rebuild the face or react, so their saturation is unsure, and a real face may go on reacting.", "rev-vdW-DF2": 0.0, "r²SCAN+rVV10": 0.0, "optB88-vdW": 0.0, "RPBE": 0.0}], "agreement": {"margin": 25.0, "all methods but RPBE": {"on_each_member's_sign": {"agree": 0, "disagree": 0, "too_close_to_tell": 3}, "on_each_pair's_order": {"agree": 0, "disagree": 0, "too_close_to_tell": 3}}, "all methods": {"on_each_member's_sign": {"agree": 0, "disagree": 0, "too_close_to_tell": 3}, "on_each_pair's_order": {"agree": 0, "disagree": 0, "too_close_to_tell": 3}}, "r²SCAN+rVV10 against rev-vdW-DF2": {"on_each_member's_sign": {"agree": 0, "disagree": 0, "too_close_to_tell": 3}, "on_each_pair's_order": {"agree": 0, "disagree": 0, "too_close_to_tell": 3}, "mean_difference": 0.0, "mean_absolute_difference_as_percent_of_the_mean_size": null, "mean_absolute_difference_in_changes_between_members_as_percent_of_their_mean_size": null}, "optB88-vdW against rev-vdW-DF2": {"on_each_member's_sign": {"agree": 0, "disagree": 0, "too_close_to_tell": 3}, "on_each_pair's_order": {"agree": 0, "disagree": 0, "too_close_to_tell": 3}, "mean_difference": 0.0, "mean_absolute_difference_as_percent_of_the_mean_size": null, "mean_absolute_difference_in_changes_between_members_as_percent_of_their_mean_size": null}, "RPBE against rev-vdW-DF2": {"on_each_member's_sign": {"agree": 0, "disagree": 0, "too_close_to_tell": 3}, "on_each_pair's_order": {"agree": 0, "disagree": 0, "too_close_to_tell": 3}, "mean_difference": 0.0, "mean_absolute_difference_as_percent_of_the_mean_size": null, "mean_absolute_difference_in_changes_between_members_as_percent_of_their_mean_size": null}}}]}